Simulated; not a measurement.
{"formula": "Ca2NbO3N", "space_group": "Cmc2_1", "property": "lattice thermal conductivity", "of": {"temperature_K": 300}, "method": {"name": "the phonons' Boltzmann equation with three-phonon, four-phonon and isotope scattering, and wave-like tunnelling between branches, on forces from r²SCAN", "program": "The DFT code, phono3py 4.13 and FourPhonon 1.3, with our own scripts for the force constants", "known_error": "In our test of r²SCAN near 300 K on 44 crystals that are bonded in three dimensions, it lay typically 13% above single crystals' measured values and 50% above polycrystals', and one in ten was off by a factor of 2."}, "notes": ["The crystal is taken as perfectly ordered, and any mixing of its elements on one kind of site, as in a solid solution, would usually lower the conductivity, and greatly if their masses differ widely.", "The conductivity is a mean over directions, for the perfect lattice as it is at 0 K, whether or not that survives to this temperature.", "The force constants were fitted to the forces in 100 randomly displaced supercells, with Born charges found by perturbation theory with r²SCAN.", "The strongest bonds set the cubic forces' share, which says little of a loosely held atom.", "The carriers' medians are weighted by the heat that each mode carries, and that of the free path needn't be the product of the other two. These medians follow whichever modes still carry the heat, so more scattering can raise them.", "Branches are counted from the lowest at each wavevector.", "The phonons' mesh has 630 wavevectors, and a listed mode's share of the heat is that of all its equivalent wavevectors together. The modes nearest Γ also stand for the longer waves that the mesh misses, so their shares, and those of the lowest frequencies, depend on the mesh.", "Tunnelling between branches is in the conductivity, and is left out of the shares of the heat and of the medians.", "An element's sites are numbered in the order in which the structure lists them.", "Wavevectors q are in the reciprocal axes of the conventional cell.", "The remaining notes are on the crystal's structure and ground state.", "In a wide-gap oxide of Ti, V, Nb, Ta, Mo or W, the gap in r²SCAN is typically 0 to 15% below the measured edge of absorption, by our tests."], "structure": {"cell": {"a": 11.104, "b": 6.1, "c": 5.836}, "sites": [["Ca", "8b", 0.148, 0.155, 0], ["Nb", "4a", 0, 0.3088, 0.4592], ["O", "4a", 0, 0.08, 0.7026], ["O", "8b", 0.1695, 0.2167, 0.398], ["N", "4a", 0, 0.4299, 0.1207]], "relaxed_in": "r²SCAN", "starting_structure": "a guess, made by putting other elements into another crystal's structure, and relaxing or resizing it with learned potentials"}, "values": {"conductivity_W_per_m_K": 7.7, "conductivity_by_axis_W_per_m_K": {"a": 6.9, "b": 7.5, "c": 8.8}, "isotopically_pure_conductivity_W_per_m_K": 7.8, "conductivity_in_100_nm_grains_W_per_m_K": 5.0, "conductivity_by_axis_within_one_100_nm_grain_W_per_m_K": {"a": 4.1, "b": 4.8, "c": 6.0}, "frequency_below_which_heat_is_carried_in_100_nm_grains_cm-1": {"50%": 92, "90%": 280}, "percent_of_heat_by_the_lowest_three_branches_in_100_nm_grains": 65, "lattice_thermal_diffusivity_mm2_per_s": 3.4, "isochoric_heat_capacity_MJ_per_m3_K": 2.3, "heat_carriers": {"median_free_path_nm": 45, "median_speed_km_per_s": 3.5, "median_lifetime_ps": 12, "percent_of_heat_capacity_that_carries_half_the_heat": 0.77}, "frequency_below_which_heat_is_carried_cm-1": {"50%": 68, "90%": 207}, "percent_of_heat_by_frequency_cm-1": {"0 to 50": 33, "50 to 100": 38, "100 to 150": 12, "150 to 200": 6, "200 to 250": 4, "250 to 300": 1, "300 to 350": 1, "350 to 400": 1, "over 400": 4}, "percent_of_heat_by_branch": {"1": 24, "2": 28, "3": 25, "4": 3, "5": 2, "6": 1, "7 to 42": 16}, "modes_that_carry_the_most_heat": [{"branch": 2, "at": "q = (1/5, 0, 0)", "equivalent_wavevectors": 2, "frequency_cm-1": 23, "speed_km_per_s": 3.8, "lifetime_ps": 130, "percent_of_heat": 2.7}, {"branch": 3, "at": "q = (1/5, 0, 0)", "equivalent_wavevectors": 2, "frequency_cm-1": 42, "speed_km_per_s": 6.9, "lifetime_ps": 39, "percent_of_heat": 2.6}, {"branch": 3, "at": "q = (1/5, 1/7, 1/9)", "equivalent_wavevectors": 8, "frequency_cm-1": 80, "speed_km_per_s": 6.2, "lifetime_ps": 12, "percent_of_heat": 2.4}, {"branch": 3, "at": "q = (1/5, 0, 1/9)", "equivalent_wavevectors": 4, "frequency_cm-1": 62, "speed_km_per_s": 6.8, "lifetime_ps": 20, "percent_of_heat": 2.4}, {"branch": 3, "at": "q = (0, 1/7, 0)", "equivalent_wavevectors": 2, "frequency_cm-1": 50, "speed_km_per_s": 6.4, "lifetime_ps": 29, "percent_of_heat": 2.4}, {"branch": 3, "at": "q = (0, 0, 1/9)", "equivalent_wavevectors": 2, "frequency_cm-1": 46, "speed_km_per_s": 7.1, "lifetime_ps": 29, "percent_of_heat": 2.2}, {"branch": 3, "at": "q = (0, 1/7, 1/9)", "equivalent_wavevectors": 4, "frequency_cm-1": 67, "speed_km_per_s": 6.4, "lifetime_ps": 18, "percent_of_heat": 2.2}, {"branch": 1, "at": "q = (1/5, 1/7, 1/9)", "equivalent_wavevectors": 8, "frequency_cm-1": 38, "speed_km_per_s": 3.6, "lifetime_ps": 30, "percent_of_heat": 2.1}], "heat_capacity_weighted_anharmonic_linewidth_percent_of_frequency": 1.8, "cubic_forces_at_classical_thermal_displacements_percent_of_harmonic": 14, "four_phonon_percent_of_heat_carrying_phonons_scattering": 4, "tunnelling_percent_of_conductivity": 5}, "ground_state": {"method": "r²SCAN", "program": "dft", "energy_above_hull_meV_per_atom": 2, "magnetic_order": "none"}, "notes_on_the_results": {"notes": ["The conductivity would be 4% higher without four-phonon scattering, and unchanged in the relaxation-time approximation.", "Our own correction for the longest sound waves, which phono3py's mesh samples poorly, gives 14% of the conductivity.", "The grains' walls are taken to scatter every phonon. The conductivity in grains includes 0.41 W/(m K) of tunnelling, which was calculated again with the walls' scattering added to the modes' widths. The values by axis within one grain include tunnelling.", "Tunnelling isn't calculated again for the mean values without four-phonon scattering and with one isotope of each element, but is held at 0.40 W/(m K).", "By the fitted force constants, the lowest optical mode at Γ is 116 cm⁻¹, moving the atoms mostly along b, with 46% of its kinetic energy on Ca, 33% on Nb and 11% on O; and the lowest mode of the waves that double the cell, at q = (1/2, 1/2, 0), is 69 cm⁻¹, with 37% of its kinetic energy on Nb, 31% on Ca, 19% on O (19% on O2) and 13% on N. A mode can be low because its atoms are heavy, so these shares needn't show which atom is held most loosely.", "A separate calculation of its harmonic spectrum, by frozen waves, found no imaginary mode at its own wavevectors."]}, "run_times": {"this_property": ["Drawing of randomly displaced supercells: 3 s on 4 vCPUs (AMD EPYC).", "r²SCAN single point, 54 runs: from 6 s to 22 s (both of those: 70 atoms, 4 k-points) on 16 vCPUs, summing to 8.7 min.", "r²SCAN single point, 50 runs: from 11 s (42 atoms, 4 k-points) to 21 s (42 atoms, 2×2×2 k-mesh) on 4 vCPUs (AMD EPYC), summing to 13 min.", "r²SCAN DFPT permittivity and Born charges with their ground state (14 atoms, 48 k-points, further k-points of its own for the field's response): 10 s on 16 vCPUs (AMD EPYC).", "phono3py and FourPhonon, phonon Boltzmann transport with three-phonon scattering and randomly sampled four-phonon processes, after a fit of force constants to given forces (14 atoms, 630 three-phonon q-points): 4.2 min on 16 vCPUs (Intel Xeon).", "Together these used 4.3 vCPU-hours."]}}